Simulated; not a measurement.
{"material": "I4₁/amd TiO₂(112) on F-43m AlAs(110)", "family": "junctions of semiconductors and insulators", "design": {"substrate": "AlAs", "film": "TiO2 I4_1/amd", "fit": 1}, "method": "One abrupt interface between two stoichiometric slabs in vacuum, at 0 K, with the film strained to the substrate. Each crystal was relaxed beforehand in r²SCAN+rVV10 in VASP. The learned potential PET-MAD ranked its faces and endings, and with D3 chose the arrangement, and but for a ferromagnet set the film's thinning and inner displacements and each slab's far face, which DFT holds as they are. r²SCAN+rVV10 in our DFT code (PAW, 480 eV, dipole correction) relaxed up to 6 Å on each side of the interface, and the same atoms of each slab alone, for up to three pairs of endings. The values are those of the pair with the highest work of separation less what its two cuts cost in the potential. Band edges are those of the unstrained bulk crystals in HSE06, plus any spin–orbit shift from r²SCAN in VASP, lined up by the atoms' potentials in each slab's middle, and followed to the interface along any field there.", "check_against_measurements": {"summary": "The valence offsets were compared with published measurements on 103 pairs, whatever face was measured, and the conduction offsets on 40, many of them derived from measured gaps. They were 0.91 and 0.93 eV off (root mean square). Half of the valence offsets were within 0.38 eV, but 19 missed by over 1 eV, and the worst by 3.9 eV. Sorted afterwards, those with a face that is said to be made neutral by a partly filled plane, or with a warning of a field, did no better than predicting no change, and those with a gap of over 6 eV were about 1.2 eV off. The work and the dipole are unchecked. About a fifth of the library was added after this comparison: most of its magnets, ordered alloys and semimetals, every crystal of over 24 atoms, and those with Pr, Nd or a noble gas.", "properties": {"valence offset": {"bar": "missed, with a mean error in a change of 0.92 eV, against a bar of 0.35 and 1.76 for predicting no change", "least_change_taken_as_resolved": "0.95 eV"}, "conduction offset": {"bar": "missed, with a mean error in a change of 0.70 eV, against a bar of 0.35 and 1.42 for predicting no change", "least_change_taken_as_resolved": "0.95 eV"}}}, "warnings": ["Nothing tests whether the two crystals would react, or whether this interface could be grown. Other faces, endings or oxygen contents can give very different values."], "caution": "Some of these results are doubtful; see the notes after them.", "substrate": {"formula": "AlAs", "space_group": "F-43m", "lattice_lengths_A": [5.667, 5.667, 5.667], "face": "(110)", "cells_in_the_ending": 1, "outer_planes_before_relaxing": "AlAs, AlAs at 2.0 Å", "hse06_gap_eV": 1.98, "spin_orbit_coupling_included": true, "bare_ionisation_energy_eV": 5.74, "bare_electron_affinity_eV": 3.76}, "film": {"formula": "TiO2", "space_group": "I4_1/amd", "lattice_lengths_A": [3.785, 3.785, 9.516], "face": "(112)", "cells_in_the_ending": 1, "outer_planes_before_relaxing": "O₂, Ti₂ at 1.0 Å, O₂ at 1.9 Å, O₂ at 2.3 Å", "hse06_gap_eV": 3.59, "spin_orbit_coupling_included": false, "bare_ionisation_energy_eV": 8.73, "bare_electron_affinity_eV": 5.13}, "fit": "3 cells of TiO₂(112) on 4 of AlAs(110), with [11-1] along [001], in 90.8 Å² and 216 atoms; the film is strained by +3.8% and −0.2% in the plane and −1.9% along its normal", "values": {"valence_offset_eV": -3.13, "conduction_offset_eV": -1.52, "work_of_separation_J_per_m2": 0.9, "shortest_distance_across_A": 1.74, "interface_dipole_eV": -0.15, "alignment": "staggered (type II), with the lower conduction edge in TiO₂ and the higher valence edge in AlAs"}, "standard_errors": {"valence_offset_eV": 0.2, "conduction_offset_eV": 0.2}, "definitions": {"valence_offset_eV": "The film's valence edge less the substrate's.", "conduction_offset_eV": "The film's conduction edge less the substrate's.", "work_of_separation_J_per_m2": "The energy to part the interface into two relaxed slabs, with the film still strained.", "shortest_distance_across_A": "The shortest distance between an atom of the substrate and one of the film.", "interface_dipole_eV": "How far joining raises the film's levels against the substrate's, from where a common vacuum level puts them.", "standard_errors": "Rough allowances for tied endings, a field in a slab or charge in r²SCAN's bands. They aren't statistical, and leave out the method's own error."}, "search": ["the learned potential PET-MAD, with D3's dispersion, relaxed 32 placings, and has a work of separation of 0.89 J/m² for this one", "AlAs ends, before relaxing and in one cell of its face, in AlAs, AlAs at 2.0 Å", "TiO₂ ends, before relaxing and in one cell of its face, in O₂, Ti₂ at 1.0 Å, O₂ at 1.9 Å, O₂ at 2.3 Å"], "other_endings": [], "bonding": "shortest distance across 1.74 Å (O–Al, the film's atom first); contacts within 1.17 times their covalent radii and 0.7 Å of both atoms' shortest: O–Al 3.3 per nm² at 1.74–1.81 Å, Ti–As 3.3 per nm² at 2.60–2.80 Å", "structure": {"cell_A": [[0.0, 5.667, 0.0], [-16.029, 0.0, 0.0], [0.0, 0.0, 50.4]], "symbols": "Al As Al As Al As Al As Al As Al As Al As Al As Al As Al As Al As Al As Al As Al As Al As Al As Al As Al As Al As Al As Al As Al As Al As Al As Al As Al As Al As Al As Al As Al As Al As Al As Al As Al As Al As Al As O O Ti Ti O O O O Ti Ti O O O O Ti Ti O O O O Ti Ti O O O O Ti Ti O O O O Ti Ti O O O O Ti Ti O O O O Ti Ti O O O O Ti Ti O O O O Ti Ti O O O O Ti Ti O O O O Ti Ti O O O O Ti Ti O O O O Ti Ti O O O O Ti Ti O O O O Ti Ti O O O O Ti Ti O O O O Ti Ti O O O O Ti Ti O O O O Ti Ti O O O O Ti Ti O O O O Ti Ti O O O O Ti Ti O O O O Ti Ti O O", "substrate_atoms": 72, "positions_from_the_learned_potential_A": [[-12.03, 5.24, 8.05], [-10.02, 4.08, 7.37], [-10.02, 2.85, 9.49], [-12.02, 1.43, 9.61], [-12.02, 5.65, 11.61], [-10.02, 4.22, 11.57], [-10.02, 2.83, 13.59], [-12.02, 1.42, 13.59], [-12.02, 0.0, 15.59], [-10.02, 4.25, 15.59], [-10.02, 2.83, 17.6], [-12.02, 1.42, 17.6], [-12.0, 0.01, 19.61], [-10.02, 4.24, 19.63], [-10.06, 2.91, 21.74], [-12.03, 1.45, 21.59], [-12.21, 0.06, 23.58], [-10.08, 4.47, 23.66], [-8.02, 5.24, 8.05], [-6.01, 4.08, 7.37], [-6.01, 2.85, 9.49], [-8.02, 1.43, 9.61], [-8.01, 5.65, 11.61], [-6.01, 4.22, 11.57], [-6.01, 2.83, 13.59], [-8.01, 1.42, 13.59], [-8.01, 0.0, 15.59], [-6.01, 4.25, 15.59], [-6.01, 2.83, 17.6], [-8.01, 1.42, 17.6], [-8.02, 5.66, 19.61], [-6.01, 4.22, 19.63], [-5.99, 2.8, 21.69], [-8.05, 1.5, 21.53], [-7.94, 0.02, 23.44], [-6.05, 4.22, 23.62], [-4.01, 5.24, 8.05], [-2.01, 4.08, 7.37], [-2.0, 2.85, 9.49], [-4.01, 1.43, 9.61], [-4.01, 5.65, 11.61], [-2.0, 4.22, 11.57], [-2.0, 2.83, 13.59], [-4.01, 1.42, 13.59], [-4.01, 0.0, 15.59], [-2.0, 4.25, 15.59], [-2.0, 2.83, 17.6], [-4.01, 1.42, 17.6], [-4.03, 0.0, 19.62], [-2.02, 4.24, 19.57], [-1.97, 2.77, 21.55], [-3.97, 1.37, 21.65], [-3.87, 5.29, 23.41], [-1.83, 3.94, 23.63], [-0.0, 5.24, 8.05], [-14.03, 4.08, 7.37], [-14.02, 2.85, 9.49], [-0.0, 1.43, 9.61], [-16.03, 5.65, 11.61], [-14.02, 4.22, 11.57], [-14.03, 2.83, 13.59], [0.0, 1.42, 13.59], [0.0, 0.0, 15.59], [-14.03, 4.25, 15.59], [-14.03, 2.83, 17.6], [-16.03, 1.42, 17.6], [-16.02, 5.6, 19.51], [-14.0, 4.23, 19.61], [-14.03, 2.81, 21.64], [-16.0, 1.4, 21.43], [-0.01, 5.27, 22.98], [-14.06, 4.13, 23.68], [-11.44, 4.58, 43.03], [-12.64, 1.74, 43.03], [-11.64, 3.04, 42.07], [-12.44, 0.21, 42.07], [-12.85, 3.93, 41.13], [-11.22, 1.1, 41.14], [-8.62, 0.42, 40.79], [-10.11, 3.26, 40.79], [-8.83, 4.37, 39.82], [-9.91, 1.53, 39.82], [-10.09, 5.42, 38.9], [-8.64, 2.58, 38.9], [-11.31, 1.84, 38.47], [-12.77, 4.68, 38.47], [-11.41, 0.08, 37.56], [-12.67, 2.92, 37.56], [-12.75, 1.14, 36.63], [-11.33, 3.97, 36.63], [-8.65, 3.22, 36.2], [-10.08, 0.39, 36.19], [-8.74, 1.45, 35.27], [-9.99, 4.28, 35.27], [-10.08, 2.5, 34.34], [-8.66, 5.34, 34.34], [-11.33, 4.58, 33.91], [-12.75, 1.75, 33.91], [-11.41, 2.81, 32.98], [-12.67, 5.64, 32.98], [-12.75, 3.86, 32.05], [-11.33, 1.03, 32.05], [-8.65, 0.28, 31.62], [-10.08, 3.11, 31.62], [-8.74, 4.17, 30.69], [-9.99, 1.33, 30.69], [-10.09, 5.23, 29.75], [-8.65, 2.41, 29.75], [-11.24, 1.68, 29.25], [-12.67, 4.4, 29.39], [-11.42, 5.46, 28.37], [-12.67, 2.61, 28.46], [-12.8, 0.85, 27.64], [-11.61, 3.77, 27.33], [-8.64, 3.07, 26.98], [-10.01, 5.54, 27.01], [-8.91, 1.23, 26.32], [-10.17, 3.71, 26.14], [-10.4, 2.05, 25.56], [-7.91, 0.9, 24.95], [-0.75, 4.58, 43.03], [-1.96, 1.74, 43.03], [-0.95, 3.04, 42.07], [-1.75, 0.21, 42.07], [-2.16, 3.93, 41.13], [-0.54, 1.1, 41.14], [-13.97, 0.42, 40.79], [-15.45, 3.26, 40.79], [-14.17, 4.37, 39.82], [-15.25, 1.53, 39.82], [-15.43, 5.42, 38.9], [-13.99, 2.58, 38.9], [-0.62, 1.84, 38.47], [-2.08, 4.68, 38.47], [-0.72, 0.08, 37.56], [-1.98, 2.92, 37.56], [-2.06, 1.14, 36.63], [-0.64, 3.97, 36.63], [-14.0, 3.22, 36.2], [-15.42, 0.39, 36.19], [-14.08, 1.45, 35.27], [-15.34, 4.28, 35.27], [-15.42, 2.5, 34.34], [-14.0, 5.34, 34.34], [-0.64, 4.58, 33.91], [-2.06, 1.75, 33.91], [-0.72, 2.81, 32.98], [-1.98, 5.64, 32.98], [-2.06, 3.86, 32.05], [-0.64, 1.03, 32.05], [-14.0, 0.28, 31.62], [-15.42, 3.11, 31.62], [-14.08, 4.17, 30.69], [-15.34, 1.33, 30.69], [-15.37, 5.22, 29.67], [-14.0, 2.39, 29.77], [-0.58, 1.61, 29.26], [-2.0, 4.49, 29.29], [-0.66, 5.47, 28.27], [-1.96, 2.67, 28.44], [-1.92, 0.97, 27.33], [-0.8, 3.72, 27.32], [-14.07, 2.9, 27.02], [-15.27, 5.48, 26.83], [-14.12, 1.14, 26.18], [-15.46, 3.59, 26.03], [-15.6, 1.98, 25.31], [-12.91, 0.93, 24.93], [-6.09, 4.58, 43.03], [-7.3, 1.74, 43.03], [-6.3, 3.04, 42.07], [-7.1, 0.21, 42.07], [-7.51, 3.93, 41.13], [-5.88, 1.1, 41.14], [-3.28, 0.42, 40.79], [-4.76, 3.26, 40.79], [-3.48, 4.37, 39.82], [-4.56, 1.53, 39.82], [-4.75, 5.42, 38.9], [-3.3, 2.58, 38.9], [-5.96, 1.84, 38.47], [-7.43, 4.68, 38.47], [-6.07, 0.08, 37.56], [-7.32, 2.92, 37.56], [-7.41, 1.14, 36.63], [-5.99, 3.97, 36.63], [-3.31, 3.22, 36.2], [-4.74, 0.39, 36.19], [-3.4, 1.45, 35.27], [-4.65, 4.28, 35.27], [-4.74, 2.5, 34.34], [-3.31, 5.34, 34.34], [-5.98, 4.58, 33.91], [-7.41, 1.75, 33.91], [-6.07, 2.81, 32.98], [-7.32, 5.64, 32.98], [-7.41, 3.86, 32.05], [-5.99, 1.03, 32.05], [-3.31, 0.28, 31.62], [-4.74, 3.11, 31.62], [-3.4, 4.17, 30.69], [-4.65, 1.33, 30.69], [-4.81, 5.22, 29.85], [-3.25, 2.38, 29.81], [-5.94, 1.74, 29.33], [-7.4, 4.45, 29.37], [-6.15, 5.56, 28.49], [-7.3, 2.7, 28.43], [-7.5, 0.94, 27.67], [-6.09, 3.86, 27.36], [-3.39, 3.06, 27.21], [-4.72, 0.28, 27.35], [-3.6, 1.2, 26.37], [-4.68, 3.9, 26.1], [-4.61, 2.3, 25.26], [-3.68, 5.39, 25.2]], "relaxed_positions_A": [[-12.03, 5.24, 8.05], [-10.02, 4.08, 7.37], [-10.02, 2.85, 9.49], [-12.02, 1.43, 9.61], [-12.02, 5.65, 11.61], [-10.02, 4.22, 11.57], [-10.02, 2.83, 13.59], [-12.02, 1.42, 13.59], [-12.02, 0.0, 15.59], [-10.02, 4.25, 15.59], [-10.02, 2.83, 17.6], [-12.02, 1.42, 17.6], [-12.0, 0.02, 19.61], [-10.02, 4.25, 19.64], [-10.05, 2.92, 21.73], [-12.02, 1.47, 21.6], [-12.21, 0.1, 23.6], [-10.08, 4.5, 23.67], [-8.02, 5.24, 8.05], [-6.01, 4.08, 7.37], [-6.01, 2.85, 9.49], [-8.02, 1.43, 9.61], [-8.01, 5.65, 11.61], [-6.01, 4.22, 11.57], [-6.01, 2.83, 13.59], [-8.01, 1.42, 13.59], [-8.01, 0.0, 15.59], [-6.01, 4.25, 15.59], [-6.01, 2.83, 17.6], [-8.01, 1.42, 17.6], [-8.01, 5.67, 19.6], [-6.0, 4.23, 19.64], [-5.98, 2.8, 21.69], [-8.04, 1.5, 21.54], [-7.93, 0.05, 23.46], [-6.04, 4.21, 23.65], [-4.01, 5.24, 8.05], [-2.01, 4.08, 7.37], [-2.0, 2.85, 9.49], [-4.01, 1.43, 9.61], [-4.01, 5.65, 11.61], [-2.0, 4.22, 11.57], [-2.0, 2.83, 13.59], [-4.01, 1.42, 13.59], [-4.01, 0.0, 15.59], [-2.0, 4.25, 15.59], [-2.0, 2.83, 17.6], [-4.01, 1.42, 17.6], [-4.02, 0.01, 19.61], [-2.02, 4.24, 19.58], [-1.95, 2.77, 21.55], [-3.96, 1.37, 21.67], [-3.85, 5.27, 23.4], [-1.79, 3.93, 23.65], [-0.0, 5.24, 8.05], [-14.03, 4.08, 7.37], [-14.02, 2.85, 9.49], [-0.0, 1.43, 9.61], [-16.03, 5.65, 11.61], [-14.02, 4.22, 11.57], [-14.03, 2.83, 13.59], [0.0, 1.42, 13.59], [0.0, 0.0, 15.59], [-14.03, 4.25, 15.59], [-14.03, 2.83, 17.6], [-16.03, 1.42, 17.6], [-16.01, 5.6, 19.51], [-13.99, 4.24, 19.61], [-14.03, 2.82, 21.64], [-15.99, 1.41, 21.44], [-0.0, 5.33, 23.04], [-14.06, 4.16, 23.71], [-11.44, 4.58, 43.03], [-12.65, 1.75, 43.03], [-11.65, 3.05, 42.07], [-12.45, 0.22, 42.07], [-12.86, 3.94, 41.13], [-11.23, 1.11, 41.13], [-8.63, 0.43, 40.79], [-10.12, 3.26, 40.79], [-8.84, 4.38, 39.82], [-9.92, 1.54, 39.82], [-10.1, 5.43, 38.9], [-8.65, 2.59, 38.9], [-11.31, 1.85, 38.47], [-12.78, 4.68, 38.47], [-11.42, 0.09, 37.55], [-12.67, 2.92, 37.56], [-12.76, 1.15, 36.63], [-11.34, 3.98, 36.63], [-8.66, 3.23, 36.2], [-10.09, 0.4, 36.19], [-8.75, 1.45, 35.27], [-10.0, 4.29, 35.27], [-10.09, 2.51, 34.34], [-8.66, 5.34, 34.34], [-11.33, 4.59, 33.91], [-12.76, 1.76, 33.9], [-11.42, 2.82, 32.98], [-12.67, 5.65, 32.98], [-12.76, 3.87, 32.05], [-11.34, 1.04, 32.05], [-8.66, 0.29, 31.62], [-10.09, 3.12, 31.62], [-8.75, 4.18, 30.69], [-10.0, 1.34, 30.69], [-10.08, 5.23, 29.76], [-8.67, 2.41, 29.76], [-11.25, 1.67, 29.26], [-12.67, 4.39, 29.39], [-11.42, 5.45, 28.37], [-12.68, 2.6, 28.45], [-12.81, 0.84, 27.63], [-11.63, 3.75, 27.33], [-8.66, 3.04, 27.0], [-10.03, 5.53, 27.02], [-8.91, 1.21, 26.31], [-10.19, 3.68, 26.14], [-10.4, 2.04, 25.53], [-7.86, 0.94, 24.95], [-0.76, 4.58, 43.03], [-1.96, 1.75, 43.03], [-0.96, 3.05, 42.07], [-1.76, 0.22, 42.07], [-2.17, 3.94, 41.13], [-0.55, 1.11, 41.13], [-13.98, 0.43, 40.79], [-15.46, 3.26, 40.79], [-14.18, 4.38, 39.82], [-15.26, 1.54, 39.82], [-15.44, 5.43, 38.9], [-13.99, 2.59, 38.9], [-0.63, 1.85, 38.47], [-2.09, 4.68, 38.47], [-0.73, 0.09, 37.55], [-1.99, 2.92, 37.56], [-2.07, 1.15, 36.63], [-0.65, 3.98, 36.63], [-14.0, 3.23, 36.2], [-15.43, 0.4, 36.19], [-14.09, 1.45, 35.27], [-15.35, 4.29, 35.27], [-15.43, 2.51, 34.34], [-14.01, 5.34, 34.34], [-0.65, 4.59, 33.91], [-2.07, 1.76, 33.9], [-0.73, 2.82, 32.98], [-1.99, 5.65, 32.98], [-2.07, 3.87, 32.05], [-0.65, 1.04, 32.05], [-14.0, 0.29, 31.62], [-15.43, 3.12, 31.62], [-14.09, 4.18, 30.69], [-15.35, 1.34, 30.69], [-15.37, 5.23, 29.69], [-14.01, 2.39, 29.78], [-0.59, 1.61, 29.26], [-2.01, 4.48, 29.31], [-0.66, 5.48, 28.27], [-1.98, 2.69, 28.43], [-1.94, 0.96, 27.34], [-0.82, 3.72, 27.32], [-14.1, 2.89, 27.03], [-15.3, 5.49, 26.86], [-14.12, 1.13, 26.18], [-15.48, 3.57, 26.01], [-15.61, 1.96, 25.29], [-12.9, 1.0, 24.94], [-6.1, 4.58, 43.03], [-7.31, 1.75, 43.03], [-6.3, 3.05, 42.07], [-7.1, 0.22, 42.07], [-7.51, 3.94, 41.13], [-5.89, 1.11, 41.13], [-3.29, 0.43, 40.79], [-4.77, 3.26, 40.79], [-3.49, 4.38, 39.82], [-4.57, 1.54, 39.82], [-4.75, 5.43, 38.9], [-3.31, 2.59, 38.9], [-5.97, 1.85, 38.47], [-7.43, 4.68, 38.47], [-6.08, 0.09, 37.55], [-7.33, 2.92, 37.56], [-7.41, 1.15, 36.63], [-5.99, 3.98, 36.63], [-3.32, 3.23, 36.2], [-4.74, 0.4, 36.19], [-3.4, 1.45, 35.27], [-4.66, 4.29, 35.27], [-4.74, 2.51, 34.34], [-3.32, 5.34, 34.34], [-5.99, 4.59, 33.91], [-7.42, 1.76, 33.9], [-6.08, 2.82, 32.98], [-7.33, 5.65, 32.98], [-7.41, 3.87, 32.05], [-5.99, 1.04, 32.05], [-3.32, 0.29, 31.62], [-4.74, 3.12, 31.62], [-3.4, 4.18, 30.69], [-4.66, 1.34, 30.69], [-4.8, 5.22, 29.84], [-3.27, 2.38, 29.82], [-5.95, 1.72, 29.33], [-7.39, 4.43, 29.37], [-6.15, 5.55, 28.48], [-7.32, 2.69, 28.42], [-7.51, 0.92, 27.67], [-6.11, 3.83, 27.36], [-3.42, 3.05, 27.22], [-4.75, 0.23, 27.31], [-3.61, 1.2, 26.36], [-4.7, 3.92, 26.09], [-4.58, 2.3, 25.25], [-3.66, 5.4, 25.2]], "largest_force_eV_per_A": 0.021}, "notes_on_the_results": {"known_limit": "The crystals have begun to react or mix, which the values include, where atoms have lost at least half of their shortest bonds to their own crystal and are bonded to the other: 2 O of TiO₂ (from Ti to Al). Our DFT code often warns that a k-mesh, which is shifted off Γ, lacks the crystal's symmetry. For 107 bulk crystals with that warning, the HSE06 gaps were within 0.1 eV of VASP's. Its effect on the slabs is untested.", "warnings": ["In r²SCAN's narrower gaps the two crystals' bands overlap, so charge that passes between them may make the offsets too small.", "The interface has rearranged, moving an atom of O in TiO₂ by 1.9 Å. The work includes that, and another search could end elsewhere."]}, "run_times": ["structure search with the learned potential PET-MAD and D3 (216 atoms): 518 s on 16 vCPUs (AMD EPYC).", "r²SCAN+rVV10 potentials and edges of a bulk crystal in our DFT code, 2 runs (2 to 6 atoms): 4 to 7 s each on 16 vCPUs (AMD EPYC, Intel Xeon).", "HSE06 band edges of a bulk crystal in our DFT code, 2 runs (2 to 6 atoms): 6 to 8 s each on 16 vCPUs (AMD EPYC).", "r²SCAN+rVV10 relaxation of a slab in our DFT code, 3 runs (72 to 216 atoms): 32 to 730 s each on 16 vCPUs (AMD EPYC).", "r²SCAN+rVV10 single point of a slab in our DFT code, 3 runs (72 to 216 atoms): 30 to 272 s each on 16 vCPUs (AMD EPYC, Intel Xeon)."]}